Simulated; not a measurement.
{"series": "The size of C on a site of O in crystals with a gap, at the charge -2", "what_changes": "the host", "about": "These values are gathered from the members' own records, and the series may have further members that aren't given here. A pair of members is compared in the methods that have both. The methods disagree on it if two put it in opposite orders, each by more than any stated margin, and it's otherwise too close to tell if one is within that margin. Signs are counted likewise. A percentage is null where the mean size is within the margin. Agreement between methods doesn't show that they're right.", "quantities": [{"quantity": "the relaxation volume with the Fermi level tied to the valence band's edge, in Å³", "methods_and_checks": ["Plane-wave PAW DFT, from supercells' stresses, with each method on its own lattice. Against measurements, and as a share of their mean size, HSE06 missed the volumes of 12 dopants in Si, Ge, GaAs and diamond by 20% on average, the pressure shifts of 16 levels in Si, Ge, GaAs and InP by 19%, and the traceless dipoles of 6 defects in Si and diamond by 26%, with every clear sign right. Most of those levels' shifts are largely the band's own. No other host was checked, and so no oxide or nitride."], "members": [{"member": "hexagonal La2O3", "HSE06": 12.7, "DD-r²SCAN": 12.6, "r²SCAN": 11.8}, {"member": "monoclinic HfO2", "HSE06": 7.8, "DD-r²SCAN": 10.4, "r²SCAN": 9.7}, {"member": "monoclinic ZrO2", "HSE06": 6.9, "DD-r²SCAN": 10.4, "r²SCAN": 10.1}, {"member": "polar Hf0.5Zr0.5O2 with its cations ordered", "HSE06": 8.1, "DD-r²SCAN": 8.5, "r²SCAN": 8.4}, {"member": "polar orthorhombic HfO2", "HSE06": 8.3, "DD-r²SCAN": 8.6, "r²SCAN": 8.4}, {"member": "rock-salt MgO", "HSE06": 15.9, "DD-r²SCAN": 15.5, "r²SCAN": 15.6}, {"member": "α-Al2O3", "HSE06": 12.3, "DD-r²SCAN": 12.0, "r²SCAN": 12.1}, {"member": "α-quartz", "note": "This volume may depend on the supercell. The stress and the energies under pressure disagree on this volume."}]}]}